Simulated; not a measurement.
{"formula": "Hf2Mn3Ga", "space_group": "P6_3/mmc", "property": "Bader charges", "method": {"name": "r²SCAN, with Bader's analysis of the density", "program": "our DFT code", "known_error": "In our tests on over 100 crystals, our DFT code's and VASP's mean charges of an element differed by 0.01 e in the median, and by about 0.3 e at most, in perchlorates, where our DFT code's match a calculation with all the electrons."}, "notes": ["A Bader charge is not an oxidation state: in a salt it's usually smaller, and in an alloy it also counts how the atoms share the space.", "Our own script averages the atoms' charges, and gives any maximum of the density on a bond between two like atoms of a non-metal or metalloid to those atoms.", "Electrons between the atoms, as in an electride, count as an atom's unless the density has a maximum there.", "The values leave out spin–orbit coupling.", "The remaining notes are on the crystal's structure and ground state.", "r²SCAN can give a metal moments that are too large, or that the real one lacks, and can choose the wrong order.", "r²SCAN's large moments on Mn made several metals' volumes over 5% too large in our tests."], "caution": "The crystal's structure or ground state is in some doubt; see the notes after the results.", "values": {"mean_charges_e": {"Hf": 1.13, "Mn": -0.42, "Ga": -1.0}, "mean_basin_volumes_Å3": {"Hf": 16.3, "Mn": 15.8, "Ga": 18.2}}, "structure": {"cell": {"a": 5.24, "c": 8.256}, "sites": [["Hf", "4f", "1/3", "2/3", 0.0551], ["Mn", "6h", 0.8295, 0.659, 0.25], ["Ga", "2a", 0, 0, 0]], "relaxed_in": "r²SCAN", "starting_structure": "a guess, made by putting other elements into a structure that a learned potential had relaxed, and scaling its cell"}, "ground_state": {"method": "r²SCAN", "program": "our DFT code", "energy_above_hull_meV_per_atom": 0, "magnetic_order": "antiferromagnetic"}, "notes_on_the_results": {"notes": ["The remaining notes are on the crystal's structure and ground state.", "In its magnetic order, a distortion shifts atoms by up to 0.05 Å, which is averaged out in the structure that is given."]}, "run_times": {"this_property": ["Our DFT code, r²SCAN single point with Bader charges (24 atoms, 224 k-points, spin-polarised): 2.7 min on 16 vCPUs (Intel Xeon)."]}}